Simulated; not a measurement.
{"formula": "YMo6Te8", "space_group": "R-3", "property": "Bader charges", "method": {"name": "r²SCAN+rVV10, with Bader's analysis of the density", "program": "our DFT code", "known_error": "In our tests on over 100 crystals, our DFT code's and VASP's mean charges of an element differed by 0.01 e in the median, and by about 0.3 e at most, in perchlorates, where our DFT code's match a calculation with all the electrons."}, "notes": ["Sites are numbered by element in the order of the structure's list, and are given only where an element's atoms differ by 0.05 e or more.", "A Bader charge is not an oxidation state: in a salt it's usually smaller, and in an alloy it also counts how the atoms share the space.", "Our own script averages the atoms' charges, and gives any maximum of the density on a bond between two like atoms of a non-metal or metalloid to those atoms.", "Electrons between the atoms, as in an electride, count as an atom's unless the density has a maximum there.", "The values leave out spin–orbit coupling."], "structure": {"cell": {"a": 10.045, "c": 12.57}, "sites": [["Y", "3a", 0, 0, 0], ["Mo", "18f", 0.0135, 0.161, 0.4111], ["Te", "6c", 0, 0, 0.2363], ["Te", "18f", 0.0075, 0.6368, 0.749]], "relaxed_in": "r²SCAN+rVV10", "starting_structure": "a guess, made by putting other elements into another crystal's structure, and relaxing or resizing it with learned potentials"}, "values": {"mean_charges_e": {"Y": 1.84, "Mo": 0.57, "Te": -0.65}, "charges_of_unlike_sites_e": {"Te1": -0.61, "Te2": -0.67}, "mean_basin_volumes_Å3": {"Y": 17.1, "Mo": 15.4, "Te": 32.1}}, "ground_state": {"method": "r²SCAN+rVV10", "program": "our DFT code", "energy_above_hull_meV_per_atom": 45, "magnetic_order": "none"}, "notes_on_the_results": {"notes": ["The remaining notes are on the crystal's structure and ground state.", "The ground state's Fermi level lies about 0.2 eV below a gap of about 0.5 eV, with 1 hole between them for every 15 atoms."]}, "run_times": {"this_property": ["Our DFT code, r²SCAN+rVV10 single point with Bader charges (15 atoms, 250 k-points): 22 s on 16 vCPUs (Intel Xeon)."]}}